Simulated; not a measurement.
{"material": "Im-3m Nb(110) on R3c Ag₃AsS₃(11-20)", "family": "metals on semiconductors and insulators", "design": {"substrate": "Ag3AsS3", "film": "Nb", "fit": 1}, "method": "One abrupt interface between two stoichiometric slabs in vacuum, at 0 K, with the film strained to the substrate. Each crystal was relaxed beforehand in r²SCAN+rVV10 in VASP. The learned potential PET-MAD ranked its faces and endings, and with D3 chose the arrangement, and but for a ferromagnet set the film's thinning and inner displacements and each slab's far face, which DFT holds as they are. r²SCAN+rVV10 in our DFT code (PAW, 480 eV, dipole correction) relaxed up to 6 Å on each side of the interface, and the same atoms of each slab alone, for up to three pairs of endings. The values are those of the pair with the highest work of separation less what its two cuts cost in the potential. Band edges are those of the unstrained bulk crystals in HSE06, plus any spin–orbit shift from r²SCAN in VASP, lined up by the atoms' potentials in each slab's middle, and followed to the interface along any field there.", "check_against_measurements": {"summary": "The barriers were compared with published measurements on 249 pairs, whatever face was measured and with a pair's two barriers related by its measured gap, and were 0.45 eV off for electrons and 0.53 for holes (root mean square), with the largest misses on wide gaps. Their differences between two substrates under one metal beat predicting none, though for electrons only narrowly without the gaps of over 5 eV, but those between two metals on one substrate didn't: they were 0.44 eV off against 0.38, though 70% of those measured at 0.2 eV or more had the right sign. The works were compared with those of 62 pairs, mostly from liquid drops on ceramics or glass and then raised by 28% (the median by which the solid metals' calculated surface energies exceed their liquids' measured surface tensions), and were 0.76 J/m² too high on average, most of all on nitrides, SiC and diamond, and their differences were worse than predicting none (1.04 against 0.54 J/m²). The dipole is unchecked. Where two metals' barriers were calculated to differ by 0.65 eV or more, the measured difference was typically a third of that, so a ranking of metals is the calculation's, and may not hold in real contacts. The 25 electron barriers that were calculated at 0.6 eV or less, with 1.5 eV or more for holes, were 0.5 eV too low on average. About a fifth of the library was added after this comparison: most of its magnets, ordered alloys and semimetals, every crystal of over 24 atoms, and those with Pr, Nd or a noble gas. Eleven electron barriers with those metals, seven of them Cr's, were then 0.77 eV off, or 0.43 without Cr on BN, which was 2.2 eV too low. Three more were stopped unfinished.", "properties": {"electron barrier": {"bar": "missed, with an error in a change of substrate of 0.63 eV, against a bar of 0.40 and 1.31 for predicting no change", "least_change_taken_as_resolved": "0.65 eV"}, "hole barrier": {"bar": "missed, with an error in a change of substrate of 0.80 eV, against a bar of 0.40 and 1.71 for predicting no change", "least_change_taken_as_resolved": "0.8 eV"}}, "failed": {"a barrier's change between two metals on one substrate": "an error of 0.44 eV, against a bar of 0.40 and 0.38 for predicting no change", "work of separation": "an error in a change of 1.04 J/m², against a bar of 0.45 and 0.54 for predicting no change"}}, "warnings": ["Nothing tests whether the two crystals would react, or whether this interface could be grown. Other faces, endings or oxygen contents can give very different values."], "caution": "Some of these results are doubtful; see the notes after them.", "substrate": {"formula": "Ag3AsS3", "space_group": "R3c", "lattice_lengths_A": [10.714, 10.714, 8.835], "face": "(11-20)", "cells_in_the_ending": 1, "outer_planes_before_relaxing": "Ag, AgS₂ at 0.7 Å, Ag at 1.4 Å, As₂S₂ at 2.5 Å", "hse06_gap_eV": 1.78, "spin_orbit_coupling_included": true, "bare_ionisation_energy_eV": 5.5, "bare_electron_affinity_eV": 3.73}, "film": {"formula": "Nb", "space_group": "Im-3m", "lattice_lengths_A": [3.294, 3.294, 3.294], "face": "(110)", "cells_in_the_ending": 1, "outer_planes_before_relaxing": "Nb, Nb at 2.3 Å", "bare_work_function_eV": 4.74}, "fit": "15 cells of Nb(110) on 2 of Ag₃AsS₃(11-20), with [1-15] along [1-102], in 109.3 Å² and 215 atoms; the film is strained by −0.1% and −4.9% in the plane and +4.1% along its normal", "values": {"electron_barrier_eV": 1.55, "hole_barrier_eV": 0.22, "work_of_separation_J_per_m2": 2.77, "shortest_distance_across_A": 2.39, "interface_dipole_eV": -0.54}, "standard_errors": {"electron_barrier_eV": 0.2, "hole_barrier_eV": 0.2}, "definitions": {"electron_barrier_eV": "The substrate's conduction edge less the Fermi level.", "hole_barrier_eV": "The Fermi level less the substrate's valence edge.", "work_of_separation_J_per_m2": "The energy to part the interface into two relaxed slabs, with the film still strained.", "shortest_distance_across_A": "The shortest distance between an atom of the substrate and one of the film.", "interface_dipole_eV": "How far joining raises the film's levels against the substrate's, from where a common vacuum level puts them.", "standard_errors": "Rough allowances for tied endings, a field in a slab or charge in r²SCAN's bands. They aren't statistical, and leave out the method's own error."}, "search": ["the learned potential PET-MAD, with D3's dispersion, relaxed 32 placings, and has a work of separation of 2.89 J/m² for this one", "Ag₃AsS₃ ends, before relaxing and in one cell of its face, in Ag, AgS₂ at 0.7 Å, Ag at 1.4 Å, As₂S₂ at 2.5 Å"], "other_endings": [], "bonding": "shortest distance across 2.39 Å (Nb–S, the film's atom first); contacts within 1.17 times their covalent radii and 0.7 Å of both atoms' shortest: Nb–S 17.4 per nm² at 2.39–3.06 Å, Nb–As 1.8 per nm² at 2.62–3.12 Å, Nb–Ag 14.6 per nm² at 2.83–3.53 Å", "structure": {"cell_A": [[-3.053, 7.977, 0.0], [-10.649, -7.977, 0.0], [0.0, 0.0, 50.4]], "symbols": "Ag Ag S S Ag S As As S Ag S S Ag Ag Ag Ag S S Ag S As As S Ag S S Ag Ag Ag Ag S S Ag S As As S Ag S S Ag Ag Ag Ag S S Ag S As As S Ag S S Ag Ag Ag Ag S S Ag S As As S Ag S S Ag Ag Ag Ag S S Ag S As As S Ag S S Ag Ag Ag Ag S S Ag S As As S Ag S S Ag Ag Ag Ag S S Ag S As As S Ag S S Ag Ag Ag Ag S S Ag S As As S Ag S S Ag Ag Ag Ag S S Ag S As As S Ag S S Ag Ag Nb Nb Nb Nb Nb Nb Nb Nb Nb Nb Nb Nb Nb Nb Nb Nb Nb Nb Nb Nb Nb Nb Nb Nb Nb Nb Nb Nb Nb Nb Nb Nb Nb Nb Nb Nb Nb Nb Nb Nb Nb Nb Nb Nb Nb Nb Nb Nb Nb Nb Nb Nb Nb Nb Nb Nb Nb Nb Nb Nb Nb Nb Nb Nb Nb Nb Nb Nb Nb Nb Nb Nb Nb Nb Nb", "substrate_atoms": 140, "positions_from_the_learned_potential_A": [[-11.7, -5.18, 7.26], [-4.5, -2.43, 7.46], [-1.04, 0.23, 7.17], [-5.83, 4.06, 6.69], [-3.12, -0.14, 8.41], [-3.26, 2.91, 8.61], [-6.56, 0.8, 8.87], [-4.66, 4.74, 8.51], [-5.25, -1.05, 9.23], [-8.23, 3.8, 10.0], [-1.17, 0.38, 10.59], [-5.83, 4.21, 10.44], [-3.73, 1.81, 10.77], [-3.44, -1.59, 11.37], [-3.32, 6.38, 11.77], [-6.98, 1.6, 12.39], [-2.38, 4.24, 12.44], [-4.48, 0.35, 12.57], [-4.67, 3.76, 13.16], [-1.69, -0.98, 14.1], [-4.9, -3.1, 14.23], [-3.0, 0.89, 14.23], [-6.64, 3.01, 14.35], [-6.57, -0.22, 15.29], [-2.58, 4.34, 15.88], [-4.28, 0.26, 16.01], [-5.08, 5.59, 16.07], [-5.22, 2.39, 16.68], [-1.79, 2.39, 17.13], [-5.45, -2.39, 17.74], [-0.86, 0.26, 17.8], [-6.01, 4.34, 17.92], [-3.14, -0.22, 18.52], [-3.22, 3.01, 19.46], [-6.43, 0.89, 19.58], [-4.53, 4.87, 19.58], [-5.12, -0.98, 19.71], [-8.09, 3.76, 20.65], [-1.06, 0.35, 21.24], [-5.81, 4.24, 21.37], [-3.55, 1.6, 21.42], [-3.69, -1.59, 22.03], [-3.32, 6.38, 22.49], [-6.98, 1.6, 23.1], [-2.38, 4.24, 23.15], [-4.48, 0.35, 23.28], [-4.67, 3.76, 23.88], [-1.69, -0.98, 24.81], [-4.9, -3.1, 24.94], [-3.0, 0.89, 24.94], [-6.64, 3.01, 25.07], [-6.57, -0.22, 26.0], [-2.58, 4.34, 26.6], [-4.28, 0.26, 26.72], [-5.08, 5.59, 26.78], [-5.32, 2.27, 27.63], [-2.72, 2.13, 28.95], [-6.43, -1.84, 28.38], [-1.12, 0.35, 28.37], [-5.87, 4.39, 28.72], [-3.23, -0.82, 29.03], [-4.05, 1.58, 32.14], [-5.93, 0.26, 31.78], [-4.15, 3.89, 30.14], [-4.99, -1.6, 30.62], [-5.93, -3.97, 31.71], [-3.23, 6.28, 32.45], [-6.54, 3.65, 32.41], [-1.45, 1.04, 31.6], [-2.72, -1.67, 31.72], [-7.91, 2.79, 7.26], [-11.35, -2.43, 7.46], [-7.89, 0.23, 7.17], [-9.63, -3.91, 6.69], [-9.97, -0.14, 8.41], [-7.06, -5.06, 8.61], [-10.35, -7.17, 8.87], [-8.46, -3.24, 8.51], [-12.1, -1.05, 9.23], [-12.03, -4.18, 10.0], [-8.02, 0.38, 10.59], [-9.63, -3.77, 10.44], [-10.58, 1.81, 10.77], [-10.29, -1.59, 11.37], [-7.11, -1.59, 11.77], [-10.77, -6.38, 12.39], [-6.18, -3.73, 12.44], [-11.33, 0.35, 12.57], [-8.47, -4.21, 13.16], [-8.54, -0.98, 14.1], [-11.75, -3.1, 14.23], [-9.85, 0.89, 14.23], [-10.44, -4.97, 14.35], [-13.42, -0.22, 15.29], [-6.38, -3.64, 15.88], [-11.13, 0.26, 16.01], [-8.87, -2.39, 16.07], [-9.01, -5.58, 16.68], [-8.64, 2.39, 17.13], [-12.3, -2.39, 17.74], [-7.71, 0.26, 17.8], [-9.81, -3.64, 17.92], [-9.99, -0.22, 18.52], [-7.01, -4.97, 19.46], [-10.23, -7.09, 19.58], [-8.33, -3.1, 19.58], [-11.97, -0.98, 19.71], [-11.89, -4.21, 20.65], [-7.91, 0.35, 21.24], [-9.61, -3.73, 21.37], [-10.4, 1.6, 21.42], [-10.54, -1.59, 22.03], [-7.11, -1.59, 22.49], [-10.77, -6.38, 23.1], [-6.18, -3.73, 23.15], [-11.33, 0.35, 23.28], [-8.47, -4.21, 23.88], [-8.54, -0.98, 24.81], [-11.75, -3.1, 24.94], [-9.85, 0.89, 24.94], [-10.44, -4.97, 25.07], [-13.42, -0.22, 26.0], [-6.38, -3.64, 26.6], [-11.13, 0.26, 26.72], [-8.87, -2.39, 26.78], [-9.39, -5.75, 27.37], [-8.31, 2.41, 27.67], [-1.92, 4.76, 29.04], [-7.42, 0.45, 28.79], [-10.04, -3.68, 28.52], [-9.71, -0.15, 29.09], [-6.99, -5.09, 29.72], [-10.17, -6.96, 29.8], [-8.29, -3.3, 29.88], [-11.95, -0.86, 29.73], [-11.97, -4.15, 31.68], [-8.01, -1.38, 32.45], [-9.18, -4.43, 32.39], [-9.96, 1.26, 31.74], [-10.93, -1.4, 31.87], [-8.4, 2.37, 43.71], [-7.43, 1.04, 41.4], [-8.4, 2.37, 38.98], [-7.43, 1.07, 36.58], [-8.35, 2.38, 34.15], [-9.21, -0.28, 43.71], [-8.24, -1.61, 41.4], [-9.21, -0.29, 38.98], [-8.26, -1.62, 36.55], [-9.28, -0.22, 34.17], [-4.85, 5.03, 43.71], [-3.88, 3.7, 41.4], [-4.85, 5.03, 38.98], [-3.88, 3.7, 36.55], [-4.85, 5.0, 34.16], [-5.66, 2.37, 43.71], [-4.69, 1.04, 41.4], [-5.66, 2.37, 38.98], [-4.67, 1.02, 36.55], [-5.57, 2.32, 34.14], [-6.47, -0.28, 43.71], [-5.5, -1.61, 41.4], [-6.47, -0.29, 38.98], [-5.5, -1.63, 36.56], [-6.5, -0.31, 34.24], [-7.28, -2.94, 43.71], [-6.31, -4.27, 41.4], [-7.28, -2.95, 38.98], [-6.3, -4.29, 36.54], [-7.29, -2.99, 34.14], [-11.95, -0.28, 43.71], [-10.98, -1.61, 41.4], [-11.95, -0.29, 38.98], [-11.0, -1.6, 36.56], [-12.03, -0.23, 34.2], [-2.11, 5.03, 43.71], [-11.79, -4.27, 41.4], [-2.11, 5.03, 38.98], [-11.77, -4.28, 36.54], [-2.09, 5.05, 34.2], [-2.92, 2.37, 43.71], [-1.95, 1.04, 41.4], [-2.92, 2.37, 38.98], [-1.96, 1.05, 36.55], [-2.81, 2.4, 34.12], [-3.73, -0.28, 43.71], [-2.76, -1.61, 41.4], [-3.73, -0.29, 38.98], [-2.77, -1.61, 36.51], [-3.8, -0.22, 34.02], [-4.54, -2.94, 43.71], [-6.62, 3.7, 41.4], [-4.54, -2.95, 38.98], [-6.61, 3.71, 36.52], [-4.55, -2.94, 34.12], [-10.02, -2.94, 43.71], [-9.05, -4.27, 41.4], [-10.02, -2.95, 38.98], [-9.05, -4.27, 36.52], [-10.02, -2.92, 34.13], [-10.83, -5.6, 43.71], [-9.86, -6.93, 41.4], [-10.83, -5.61, 38.98], [-9.87, -6.92, 36.55], [-10.8, -5.6, 34.06], [-0.99, -0.28, 43.71], [-3.08, 6.36, 41.4], [-0.99, -0.29, 38.98], [-3.09, 6.37, 36.55], [-1.05, -0.26, 34.19], [-8.09, -5.6, 43.71], [-10.17, 1.04, 41.4], [-8.09, -5.61, 38.98], [-10.18, 1.05, 36.59], [-8.04, -5.65, 34.16]], "relaxed_positions_A": [[-11.7, -5.18, 7.26], [-4.5, -2.43, 7.46], [-1.04, 0.23, 7.17], [-5.83, 4.06, 6.69], [-3.12, -0.14, 8.41], [-3.26, 2.91, 8.61], [-6.56, 0.8, 8.87], [-4.66, 4.74, 8.51], [-5.25, -1.05, 9.23], [-8.23, 3.8, 10.0], [-1.17, 0.38, 10.59], [-5.83, 4.21, 10.44], [-3.73, 1.81, 10.77], [-3.44, -1.59, 11.37], [-3.32, 6.38, 11.77], [-6.98, 1.6, 12.39], [-2.38, 4.24, 12.44], [-4.48, 0.35, 12.57], [-4.67, 3.76, 13.16], [-1.69, -0.98, 14.1], [-4.9, -3.1, 14.23], [-3.0, 0.89, 14.23], [-6.64, 3.01, 14.35], [-6.57, -0.22, 15.29], [-2.58, 4.34, 15.88], [-4.28, 0.26, 16.01], [-5.08, 5.59, 16.07], [-5.22, 2.39, 16.68], [-1.79, 2.39, 17.13], [-5.45, -2.39, 17.74], [-0.86, 0.26, 17.8], [-6.01, 4.34, 17.92], [-3.14, -0.22, 18.52], [-3.22, 3.01, 19.46], [-6.43, 0.89, 19.58], [-4.53, 4.87, 19.58], [-5.12, -0.98, 19.71], [-8.09, 3.76, 20.65], [-1.06, 0.35, 21.24], [-5.81, 4.24, 21.37], [-3.55, 1.6, 21.42], [-3.69, -1.59, 22.03], [-3.32, 6.38, 22.49], [-6.98, 1.6, 23.1], [-2.38, 4.24, 23.15], [-4.48, 0.35, 23.28], [-4.67, 3.76, 23.88], [-1.69, -0.98, 24.81], [-4.9, -3.1, 24.94], [-3.0, 0.89, 24.94], [-6.64, 3.01, 25.07], [-6.57, -0.22, 26.0], [-2.58, 4.34, 26.6], [-4.28, 0.26, 26.72], [-5.08, 5.59, 26.78], [-5.25, 2.32, 27.54], [-2.73, 2.22, 29.1], [-6.44, -1.83, 28.36], [-1.12, 0.44, 28.44], [-5.87, 4.35, 28.7], [-3.24, -0.8, 28.96], [-3.99, 1.57, 32.08], [-5.87, 0.24, 31.74], [-4.17, 4.05, 30.2], [-4.94, -1.61, 30.59], [-5.95, -4.0, 31.72], [-3.19, 6.31, 32.45], [-6.54, 3.65, 32.42], [-1.42, 1.05, 31.6], [-2.66, -1.68, 31.7], [-7.91, 2.79, 7.26], [-11.35, -2.43, 7.46], [-7.89, 0.23, 7.17], [-9.63, -3.91, 6.69], [-9.97, -0.14, 8.41], [-7.06, -5.06, 8.61], [-10.35, -7.17, 8.87], [-8.46, -3.24, 8.51], [-12.1, -1.05, 9.23], [-12.03, -4.18, 10.0], [-8.02, 0.38, 10.59], [-9.63, -3.77, 10.44], [-10.58, 1.81, 10.77], [-10.29, -1.59, 11.37], [-7.11, -1.59, 11.77], [-10.77, -6.38, 12.39], [-6.18, -3.73, 12.44], [-11.33, 0.35, 12.57], [-8.47, -4.21, 13.16], [-8.54, -0.98, 14.1], [-11.75, -3.1, 14.23], [-9.85, 0.89, 14.23], [-10.44, -4.97, 14.35], [-13.42, -0.22, 15.29], [-6.38, -3.64, 15.88], [-11.13, 0.26, 16.01], [-8.87, -2.39, 16.07], [-9.01, -5.58, 16.68], [-8.64, 2.39, 17.13], [-12.3, -2.39, 17.74], [-7.71, 0.26, 17.8], [-9.81, -3.64, 17.92], [-9.99, -0.22, 18.52], [-7.01, -4.97, 19.46], [-10.23, -7.09, 19.58], [-8.33, -3.1, 19.58], [-11.97, -0.98, 19.71], [-11.89, -4.21, 20.65], [-7.91, 0.35, 21.24], [-9.61, -3.73, 21.37], [-10.4, 1.6, 21.42], [-10.54, -1.59, 22.03], [-7.11, -1.59, 22.49], [-10.77, -6.38, 23.1], [-6.18, -3.73, 23.15], [-11.33, 0.35, 23.28], [-8.47, -4.21, 23.88], [-8.54, -0.98, 24.81], [-11.75, -3.1, 24.94], [-9.85, 0.89, 24.94], [-10.44, -4.97, 25.07], [-13.42, -0.22, 26.0], [-6.38, -3.64, 26.6], [-11.13, 0.26, 26.72], [-8.87, -2.39, 26.78], [-9.34, -5.69, 27.33], [-8.26, 2.4, 27.66], [-1.95, 4.85, 29.0], [-7.34, 0.48, 28.84], [-10.04, -3.64, 28.55], [-9.65, -0.12, 29.06], [-7.01, -5.1, 29.7], [-10.12, -6.88, 29.84], [-8.27, -3.29, 29.9], [-11.93, -0.79, 29.71], [-12.06, -4.14, 31.63], [-7.99, -1.39, 32.44], [-9.2, -4.42, 32.39], [-9.97, 1.23, 31.73], [-10.95, -1.44, 31.86], [-8.42, 2.37, 43.73], [-7.45, 1.04, 41.42], [-8.42, 2.37, 38.99], [-7.44, 1.04, 36.57], [-8.35, 2.36, 34.12], [-9.23, -0.29, 43.73], [-8.26, -1.62, 41.42], [-9.22, -0.29, 38.99], [-8.25, -1.63, 36.58], [-9.28, -0.25, 34.17], [-4.87, 5.03, 43.73], [-3.9, 3.7, 41.42], [-4.87, 5.03, 38.99], [-3.91, 3.69, 36.55], [-4.86, 4.99, 34.12], [-5.68, 2.37, 43.73], [-4.71, 1.04, 41.42], [-5.68, 2.37, 38.99], [-4.68, 1.03, 36.54], [-5.58, 2.29, 34.14], [-6.49, -0.29, 43.73], [-5.52, -1.62, 41.42], [-6.48, -0.29, 38.99], [-5.48, -1.64, 36.56], [-6.49, -0.35, 34.21], [-7.3, -2.95, 43.73], [-6.33, -4.28, 41.42], [-7.29, -2.95, 38.99], [-6.32, -4.3, 36.54], [-7.3, -3.01, 34.15], [-11.97, -0.29, 43.73], [-11.0, -1.62, 41.42], [-11.97, -0.29, 38.99], [-11.02, -1.6, 36.56], [-12.05, -0.23, 34.17], [-2.13, 5.03, 43.73], [-11.81, -4.28, 41.42], [-2.13, 5.03, 38.99], [-11.81, -4.28, 36.55], [-2.08, 5.04, 34.2], [-2.94, 2.37, 43.73], [-1.97, 1.04, 41.42], [-2.93, 2.37, 38.99], [-1.97, 1.06, 36.54], [-2.87, 2.42, 34.1], [-3.75, -0.29, 43.73], [-2.78, -1.62, 41.42], [-3.74, -0.29, 38.99], [-2.77, -1.61, 36.53], [-3.78, -0.26, 34.0], [-4.56, -2.95, 43.73], [-6.64, 3.7, 41.42], [-4.55, -2.95, 38.99], [-6.64, 3.69, 36.54], [-4.57, -2.94, 34.13], [-10.04, -2.95, 43.73], [-9.07, -4.28, 41.42], [-10.03, -2.95, 38.99], [-9.07, -4.28, 36.55], [-10.04, -2.91, 34.14], [-10.85, -5.61, 43.73], [-9.88, -6.94, 41.42], [-10.84, -5.61, 38.99], [-9.88, -6.91, 36.54], [-10.83, -5.56, 34.03], [-1.01, -0.29, 43.73], [-3.09, 6.36, 41.42], [-1.0, -0.29, 38.99], [-3.11, 6.36, 36.57], [-1.06, -0.25, 34.19], [-8.11, -5.61, 43.73], [-10.19, 1.04, 41.42], [-8.1, -5.61, 38.99], [-10.19, 1.04, 36.57], [-8.04, -5.66, 34.15]], "largest_force_eV_per_A": 0.05}, "notes_on_the_results": {"known_limit": "The crystals have begun to react or mix, which the values include, where atoms have lost at least half of their shortest bonds to their own crystal and are bonded to the other: 1 S of Ag₃AsS₃ (from As to Nb), 1 S of Ag₃AsS₃ (from Ag to Nb) and 1 Ag of Ag₃AsS₃ (from S to Nb). Against measurements of liquid metals on crystals with a gap, this method's works of separation did worse than predicting no change. They are those of ideal, clean faces, and can be many times the measured ones, above all on diamond, SiC and nitrides.", "warnings": ["The Fermi level has reached r²SCAN's own valence band, whose carriers hold it back, so the barriers are less sure. The edges are read just behind the relaxed atoms.", "The interface has rearranged, moving an atom of S in Ag₃AsS₃ by 2.5 Å. The work includes that, and another search could end elsewhere."]}, "run_times": ["structure search with the learned potential PET-MAD and D3 (215 atoms): 442 s on 16 vCPUs (AMD EPYC).", "r²SCAN+rVV10 potentials and edges of a bulk crystal in our DFT code (14 atoms): 33 s on 16 vCPUs (AMD EPYC).", "HSE06 band edges of a bulk crystal in our DFT code (14 atoms): 117 s on 16 vCPUs (AMD EPYC).", "r²SCAN+rVV10 relaxation of a slab in our DFT code, 3 runs (75 to 215 atoms): 64 to 1,236 s each on 16 vCPUs (AMD EPYC, Intel Xeon).", "r²SCAN+rVV10 single point of a slab in our DFT code (215 atoms): 716 s on 60 vCPUs (AMD EPYC).", "r²SCAN+rVV10 single point of a slab in our DFT code, 2 runs (75 to 140 atoms): 109 to 343 s each on 16 vCPUs (AMD EPYC, Intel Xeon)."]}